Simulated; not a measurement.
{"series": "Pairs of F on a site of O with a defect between the sites in monoclinic ZrO2, at the charge 0", "what_changes": "the partner", "about": "These values are gathered from the members' own records, and the series may have further members that aren't given here. A pair of members is compared in the methods that have both. The methods disagree on it if two put it in opposite orders, each by more than any stated margin, and it's otherwise too close to tell if one is within that margin. Signs are counted likewise. A percentage is null where the mean size is within the margin. Agreement between methods doesn't show that they're right.", "quantities": [{"quantity": "the relaxation volume, in Å³", "methods_and_checks": ["Plane-wave PAW DFT, from supercells' stresses, with each method on its own lattice. Against measurements, and as a share of their mean size, HSE06 missed the volumes of 12 dopants in Si, Ge, GaAs and diamond by 20% on average, the pressure shifts of 16 levels in Si, Ge, GaAs and InP by 19%, and the traceless dipoles of 6 defects in Si and diamond by 26%, with every clear sign right. Most of those levels' shifts are largely the band's own. No other host was checked, and so no oxide or nitride."], "members": [{"member": "an interstitial F", "HSE06": 0.1, "DD-r²SCAN": 0.0, "r²SCAN": 0.4}, {"member": "an interstitial H", "HSE06": 1.5, "DD-r²SCAN": 1.3, "r²SCAN": 1.7}], "agreement": {"margin": 0.7, "all methods": {"on_each_member's_sign": {"agree": 1, "disagree": 0, "too_close_to_tell": 1}, "on_each_pair's_order": {"agree": 1, "disagree": 0}}, "DD-r²SCAN against HSE06": {"on_each_member's_sign": {"agree": 1, "disagree": 0, "too_close_to_tell": 1}, "on_each_pair's_order": {"agree": 1, "disagree": 0}, "mean_difference": -0.15, "mean_absolute_difference_as_percent_of_the_mean_size": 18.7, "mean_absolute_difference_in_changes_between_members_as_percent_of_their_mean_size": 7.1}, "r²SCAN against HSE06": {"on_each_member's_sign": {"agree": 1, "disagree": 0, "too_close_to_tell": 1}, "on_each_pair's_order": {"agree": 1, "disagree": 0}, "mean_difference": 0.25, "mean_absolute_difference_as_percent_of_the_mean_size": 31.2, "mean_absolute_difference_in_changes_between_members_as_percent_of_their_mean_size": 7.1}}}]}